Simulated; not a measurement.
{"subject": "Diffusion of Bi along the coincidence interface of Cu(111) with Ru(0001)", "series": ["Solutes and the host's own atoms diffusing along the coincidence interface of Cu(111) with Ru(0001), in which the moving element changes", "Diffusion of Bi along interfaces of Cu (fcc), in which the liner or cap changes"], "method": "Plane-wave PAW r²SCAN, at a cutoff of 450 eV, with no spin–orbit coupling, zero-point energy, tunnelling or entropy. The periodic cell has 417 sites and one defect, 15.8 Å from its images. Its size is fixed, as are the atoms at its second interface, 14.7 Å away through the Cu and 8.7 Å on the other side. The perfect crystal's cell has 108 sites, and meshes that are about as dense. A learned potential proposed the defect's forms and the hops between them, some of several atoms at once, from 4.5 Å into the Cu, where heights are negative, to 1.0 Å beyond the interface. The guest wasn't tried on the sites of the Ru or inside that, where it may lie lower. An optimiser of ours then relaxed on r²SCAN's forces the forms that might be lowest, and the forms and saddles of the lowest routes, aiming at 0.03 eV/Å, on 2 k-points and with a Gaussian smearing of 0.25 eV. Those runs had no spin. Hops in which atoms pass from site to site in a ring round the cell were left out. Each relaxed hop was traced from end to end, in steps that move no atom by more than about 1 Å, so a short one may have no points but its ends and its top. No frequencies were calculated. Each energy is a single point on 12 k-points, with a search for lower electronic states, extrapolated from a smearing of 0.15 eV. There the program solves a few k-points and interpolates to the rest, and the search's trials take a coarser mesh. The other methods are such single points on r²SCAN's deciding structures, on 12 k-points, scaled to their own volume of Cu: PBEsol (360 eV, lengths × 0.9964) and RPBE (360 eV, lengths × 1.0269). Lengths, charges and moments are r²SCAN's. A route is a chain of hops that carries Bi on without end, at least partly along the named direction, and its migration barrier is its highest point over that defect's lowest form. A guest and its vacancy or extra atom travel together, within about half the cell's width, so routes on which they part are left out. Each activation energy counts from the lowest state in its own cell, so where the interface binds the mover it can have a higher one than the crystal and still carry more. An activation energy adds the cost of forming that defect from the lowest state of Bi in the same cell, with the host's atoms taken from or given to the perfect crystal.", "known_errors": "In random cases without a gap, a second search, twice as hard and on another potential, changed the easiest direction's value by 0.03 eV on average (2% of the mean value), and by over 0.1 eV in 4 of 32, and the other direction's by 0.02 eV on average (1% of the mean value), and by over 0.1 eV in 3 of 32. In tests, mostly of metals' grain boundaries, a new search in a cell of about twice the area changed the easiest direction's value by 0.15 eV on average (8% of the mean value), and by over 0.1 eV in 7 of 12, and the other direction's by 0.13 eV on average (6% of the mean value), and by over 0.1 eV in 3 of 11. One ordered boundary or interface at 0 K isn't a real one, which is more disordered and has many routes.", "lab_check": "This sort missed its lab check, of activation energies along wires' interfaces. Differences between liners or caps were off by 0.39 eV, or 128% of their measured size. Real liners and caps are often amorphous, and ours are crystals.", "clean_interface": {"method": "r²SCAN", "surface_cells_of_wire_and_partner": [13, 12], "angle_between_their_shortest_lattice_vectors_deg": 16.1, "wire_strain_percent": 0, "partner_principal_strains_percent": [-2.7, -2.7], "wire_thickness_A": 14.7, "partner_thickness_A": 8.7, "wire_atoms_in_a_full_layer": 13, "wire_atoms_added_at_the_interface": 0, "wires_outer_layers": [{"atoms": 13, "spacing_from_the_partners_first_layer_A": 2.29}], "pairs_across_the_interface": {"Cu-Ru": {"shortest_A": 2.47, "within_3.34_A": {"pairs_per_nm2": 58.4, "mean_A": 2.85}}}, "work_of_separation_J_m2": 3.27, "work_of_parting_one_layer_within_the_wire_J_m2": 3.22, "found_by": "learned potentials' searches over translations and the number of the wire's atoms, with the lowest forms relaxed in r²SCAN. The orientation and termination were chosen, and the interface was kept sharp."}, "doubts": ["This cell has three times the area of our usual one for this interface, in which a defect can join its own image, so other movers' values in that one aren't strictly comparable."], "in_the_perfect_crystal": [{"defect": "Bi on a site", "searched": {"PET-MAD": {"starts": 5, "forms": 1}, "r²SCAN": {"forms": 1}}, "forms": [{"form": "A", "Bi": {"neighbours_A": {"Cu": [2.66, 2.66, 2.66, 2.67, 2.67, 2.67, 2.67, 2.67, 2.67, 2.67, 2.67, 2.67]}, "next_atom_beyond_those_A": 3.59, "Voronoi_volume_A3": 13.4, "from_the_nearest_Cu_site_A": 0.0, "Bader_charge_e": 0.14}, "over_the_lowest_form_eV": {"r²SCAN": 0.0}}], "lowest_form_over_the_lowest_state_of_Bi_here_eV": {"r²SCAN": 0.0, "PBEsol": 0.0, "RPBE": 0.0}}, {"defect": "Bi in place of Cu, with one Cu vacancy", "searched": {"PET-MAD": {"starts": 20, "forms": 5, "paths": 9}, "r²SCAN": {"forms": 2, "paths": 2, "further_tops_looked_at": 1}}, "forms": [{"form": "A", "Bi": {"neighbours_A": {"Cu": [2.59, 2.59, 2.59, 2.59, 2.67, 2.67, 2.77, 2.77, 2.78, 2.78, 2.85]}, "next_atom_beyond_those_A": 3.34, "Voronoi_volume_A3": 15.1, "from_the_nearest_Cu_site_A": 0.32, "Bader_charge_e": 0.17}, "emptiest_Cu_site_before_it_was_emptied": {"neighbours_A": {"Cu": [2.53, 2.53, 2.53, 2.53, 2.53, 2.53, 2.53, 2.53, 2.53, 2.53, 2.53, 2.53]}, "next_atom_beyond_those_A": 3.58, "Voronoi_volume_A3": 11.4}, "nearest_atom_to_that_site_now_A": 2.21, "Bi_to_that_A": 2.21, "over_the_lowest_form_eV": {"r²SCAN": 0.0}}, {"form": "B", "Bi": {"neighbours_A": {"Cu": [2.65, 2.66, 2.66, 2.66, 2.66, 2.67, 2.67, 2.68, 2.68, 2.68, 2.68, 2.68]}, "next_atom_beyond_those_A": 3.57, "Voronoi_volume_A3": 13.4, "from_the_nearest_Cu_site_A": 0.03, "Bader_charge_e": 0.15}, "emptiest_Cu_site_before_it_was_emptied": {"neighbours_A": {"Cu": [2.53, 2.53, 2.53, 2.53, 2.53, 2.53, 2.53, 2.53, 2.53, 2.53, 2.53, 2.53]}, "next_atom_beyond_those_A": 3.58, "Voronoi_volume_A3": 11.4}, "nearest_atom_to_that_site_now_A": 2.39, "Bi_to_that_A": 4.35, "over_the_lowest_form_eV": {"r²SCAN": 0.59}}], "lowest_form_over_the_lowest_state_of_Bi_here_eV": {"r²SCAN": 0.55, "PBEsol": 0.64, "RPBE": 0.49}, "main_hops": [{"hop": 1, "between_forms": ["A", "A"], "atoms_that_move_A": [["Bi", 1.89]], "Bi_at_the_top": {"neighbours_A": {"Cu": [2.51, 2.51, 2.51, 2.51, 2.84, 2.84, 2.84, 2.85]}, "next_atom_beyond_those_A": 3.33, "Voronoi_volume_A3": 16.3, "Bader_charge_e": 0.26}, "top_over_its_two_ends_eV": {"r²SCAN": [0.31, 0.31]}, "top_over_the_lowest_form_eV": {"r²SCAN": 0.31}}, {"hop": 2, "between_forms": ["A", "B"], "atoms_that_move_A": [["Cu", 2.38]], "Cu_at_the_top": {"neighbours_A": {"Cu": [2.33, 2.34, 2.35, 2.37]}, "next_atom_beyond_those_A": 2.69, "Voronoi_volume_A3": 14.6, "Bader_charge_e": 0.06}, "top_over_its_two_ends_eV": {"r²SCAN": [0.91, 0.33]}, "top_over_the_lowest_form_eV": {"r²SCAN": 0.91}}], "lowest_route_in_any_direction": {"hops_in_a_repeat": 7, "repeat_A": 2.53, "highest_hop": 2, "migration_barrier_eV": {"r²SCAN": 0.91, "PBEsol": 0.92, "RPBE": 0.78}}}, {"defect": "Bi as an interstitial, or on a site beside an interstitial Cu atom", "not_calculated": "The learned potential put this defect's forms, and any routes that it found, over 1 eV above another's."}], "at_the_interface": [{"defect": "Bi on a site", "searched": {"PET-MAD": {"starts": 26, "forms": 10}, "r²SCAN": {"forms": 5}}, "forms": [{"form": "A", "Bi": {"height_A": -1.13, "neighbours_A": {"Cu": [2.6, 2.66, 2.69, 2.69, 2.7, 2.72, 2.72, 2.74, 2.77], "Ru": [2.67, 2.84, 2.92]}, "next_atom_beyond_those_A": 3.48, "Voronoi_volume_A3": 14.3, "from_the_nearest_Cu_site_A": 0.05, "Bader_charge_e": 0.21}, "over_the_lowest_form_eV": {"r²SCAN": 0.0}}, {"form": "B", "Bi": {"height_A": -1.2, "neighbours_A": {"Ru": [2.57], "Cu": [2.6, 2.62, 2.66, 2.68, 2.68, 2.71, 2.75, 2.76, 2.79]}, "next_atom_beyond_those_A": 3.17, "Voronoi_volume_A3": 14.6, "from_the_nearest_Cu_site_A": 0.04, "Bader_charge_e": 0.25}, "over_the_lowest_form_eV": {"r²SCAN": 0.01}}, {"form": "C", "Bi": {"height_A": -1.15, "neighbours_A": {"Cu": [2.6, 2.62, 2.65, 2.67, 2.68, 2.71, 2.73, 2.75, 2.84], "Ru": [2.61, 2.92, 3.08]}, "next_atom_beyond_those_A": 3.49, "Voronoi_volume_A3": 14.3, "from_the_nearest_Cu_site_A": 0.05, "Bader_charge_e": 0.21}, "over_the_lowest_form_eV": {"r²SCAN": 0.06}}], "lowest_form_over_the_lowest_state_of_Bi_here_eV": {"r²SCAN": 0.0, "PBEsol": 0.0, "RPBE": 0.0}}, {"defect": "Bi in place of Cu, with one Cu vacancy", "searched": {"PET-MAD": {"starts": 280, "forms": 216, "paths": 193}, "r²SCAN": {"forms": 14, "paths": 12, "further_tops_looked_at": 3}}, "forms": [{"form": "A", "Bi": {"height_A": -1.14, "neighbours_A": {"Cu": [2.52, 2.57, 2.62, 2.77, 2.95, 3.13, 3.15, 3.16], "Ru": [2.65, 2.73]}, "next_atom_beyond_those_A": 3.21, "Voronoi_volume_A3": 16.9, "from_the_nearest_Cu_site_A": 0.88, "Bader_charge_e": 0.28}, "emptiest_Cu_site_before_it_was_emptied": {"height_A": -1.24, "neighbours_A": {"Cu": [2.44, 2.46, 2.49, 2.51, 2.51, 2.51, 2.53, 2.59, 2.6], "Ru": [2.47]}, "next_atom_beyond_those_A": 3.17, "Voronoi_volume_A3": 12.2}, "nearest_atom_to_that_site_now_A": 1.65, "Bi_to_that_A": 1.65, "over_the_lowest_form_eV": {"r²SCAN": 0.0}}, {"form": "B", "Bi": {"height_A": -1.13, "neighbours_A": {"Cu": [2.54, 2.55, 2.63, 2.77, 2.91, 3.06, 3.18], "Ru": [2.69, 2.73, 2.93]}, "next_atom_beyond_those_A": 3.22, "Voronoi_volume_A3": 16.8, "from_the_nearest_Cu_site_A": 0.81, "Bader_charge_e": 0.28}, "emptiest_Cu_site_before_it_was_emptied": {"height_A": -1.15, "neighbours_A": {"Cu": [2.44, 2.46, 2.47, 2.48, 2.52, 2.6, 2.6, 2.61, 2.63], "Ru": [2.51, 2.84, 3.04]}, "next_atom_beyond_those_A": 3.45, "Voronoi_volume_A3": 12.2}, "nearest_atom_to_that_site_now_A": 1.65, "Bi_to_that_A": 1.65, "over_the_lowest_form_eV": {"r²SCAN": 0.03}}, {"form": "C", "Bi": {"height_A": -1.14, "neighbours_A": {"Cu": [2.57, 2.6, 2.64, 2.68, 2.72, 2.77, 2.92, 2.94], "Ru": [2.64, 2.81, 3.12]}, "next_atom_beyond_those_A": 3.36, "Voronoi_volume_A3": 16.0, "from_the_nearest_Cu_site_A": 0.32, "Bader_charge_e": 0.24}, "emptiest_Cu_site_before_it_was_emptied": {"height_A": -1.24, "neighbours_A": {"Cu": [2.44, 2.46, 2.49, 2.51, 2.51, 2.51, 2.53, 2.59, 2.6], "Ru": [2.47]}, "next_atom_beyond_those_A": 3.17, "Voronoi_volume_A3": 12.2}, "nearest_atom_to_that_site_now_A": 2.18, "Bi_to_that_A": 2.18, "over_the_lowest_form_eV": {"r²SCAN": 0.1}}, {"form": "D", "Bi": {"height_A": -1.14, "neighbours_A": {"Cu": [2.53, 2.58, 2.61, 2.76, 2.91, 2.94, 3.03, 3.15], "Ru": [2.64, 2.8, 3.01]}, "next_atom_beyond_those_A": 3.22, "Voronoi_volume_A3": 16.5, "from_the_nearest_Cu_site_A": 0.52, "Bader_charge_e": 0.26}, "emptiest_Cu_site_before_it_was_emptied": {"height_A": -1.24, "neighbours_A": {"Cu": [2.44, 2.46, 2.49, 2.51, 2.51, 2.51, 2.53, 2.59, 2.6], "Ru": [2.47]}, "next_atom_beyond_those_A": 3.17, "Voronoi_volume_A3": 12.2}, "nearest_atom_to_that_site_now_A": 2.1, "Bi_to_that_A": 2.1, "over_the_lowest_form_eV": {"r²SCAN": 0.2}}, {"form": "E", "Bi": {"height_A": -1.12, "neighbours_A": {"Cu": [2.6, 2.64, 2.65, 2.66, 2.68, 2.77, 2.78, 2.9], "Ru": [2.67, 2.83, 2.92]}, "next_atom_beyond_those_A": 3.38, "Voronoi_volume_A3": 15.7, "from_the_nearest_Cu_site_A": 0.24, "Bader_charge_e": 0.22}, "emptiest_Cu_site_before_it_was_emptied": {"height_A": -1.1, "neighbours_A": {"Cu": [2.41, 2.49, 2.53, 2.54, 2.57, 2.57, 2.57, 2.58, 2.61], "Ru": [2.56, 2.76, 2.87]}, "next_atom_beyond_those_A": 3.53, "Voronoi_volume_A3": 12.2}, "nearest_atom_to_that_site_now_A": 2.1, "Bi_to_that_A": 2.41, "over_the_lowest_form_eV": {"r²SCAN": 0.5}}, {"form": "F", "Bi": {"height_A": -1.13, "neighbours_A": {"Cu": [2.57, 2.64, 2.68, 2.7, 2.71, 2.73, 2.75, 2.78, 2.81], "Ru": [2.66, 2.88, 2.89]}, "next_atom_beyond_those_A": 3.49, "Voronoi_volume_A3": 14.4, "from_the_nearest_Cu_site_A": 0.08, "Bader_charge_e": 0.21}, "emptiest_Cu_site_before_it_was_emptied": {"height_A": -1.12, "neighbours_A": {"Cu": [2.41, 2.44, 2.5, 2.53, 2.55, 2.57, 2.59, 2.6, 2.63], "Ru": [2.56, 2.68]}, "next_atom_beyond_those_A": 3.18, "Voronoi_volume_A3": 12.2}, "nearest_atom_to_that_site_now_A": 2.08, "Bi_to_that_A": 4.27, "over_the_lowest_form_eV": {"r²SCAN": 0.97}}], "lowest_form_over_the_lowest_state_of_Bi_here_eV": {"r²SCAN": 0.17, "PBEsol": 0.24, "RPBE": 0.2}, "main_hops": [{"hop": 1, "between_forms": ["A", "D"], "atoms_that_move_A": [["Cu", 3.15], ["Bi", 1.73]], "Bi_at_the_top": {"height_A": -1.18, "neighbours_A": {"Cu": [2.53, 2.55, 2.58, 2.63, 2.65, 2.67, 2.75, 2.81], "Ru": [2.59, 3.04, 3.08]}, "next_atom_beyond_those_A": 3.3, "Voronoi_volume_A3": 14.3, "Bader_charge_e": 0.19}, "top_over_its_two_ends_eV": {"r²SCAN": [1.15, 0.95]}, "top_over_the_lowest_form_eV": {"r²SCAN": 1.15}}, {"hop": 2, "between_forms": ["E", "F"], "atoms_that_move_A": [["Cu", 2.53]], "Cu_at_the_top": {"height_A": -1.12, "neighbours_A": {"Cu": [2.3, 2.44, 2.49, 2.54, 2.75], "Ru": [2.49, 2.89]}, "next_atom_beyond_those_A": 3.0, "Voronoi_volume_A3": 15.0, "Bader_charge_e": 0.06}, "top_over_its_two_ends_eV": {"r²SCAN": [0.72, 0.25]}, "top_over_the_lowest_form_eV": {"r²SCAN": 1.22}}], "lowest_route_along_[-101]": {"hops_in_a_repeat": 20, "repeat_A": {"[-101]": 8.85, "[1-21]": 2.19}, "highest_hop": 2, "migration_barrier_eV": {"r²SCAN": 1.22, "PBEsol": 1.26, "RPBE": 1.06}}, "lowest_route_along_[1-21]": {"hops_in_a_repeat": 20, "repeat_A": {"[-101]": 8.85, "[1-21]": 2.19}, "highest_hop": 2, "migration_barrier_eV": {"r²SCAN": 1.22, "PBEsol": 1.26, "RPBE": 1.06}}}, {"defect": "Bi as an interstitial, or on a site beside an interstitial Cu atom", "not_calculated": "The learned potential put this defect's forms, and any routes that it found, over 1 eV above another's."}], "result": {"in the perfect crystal": {"carried_in_r²SCAN_by": "Bi in place of Cu, with one Cu vacancy", "activation_energy_eV": {"r²SCAN": 1.46, "PBEsol": 1.56, "RPBE": 1.26}}, "along [-101]": {"carried_in_r²SCAN_by": "Bi in place of Cu, with one Cu vacancy", "activation_energy_eV": {"r²SCAN": 1.39, "PBEsol": 1.5, "RPBE": 1.26}}, "along [1-21]": {"carried_in_r²SCAN_by": "Bi in place of Cu, with one Cu vacancy", "activation_energy_eV": {"r²SCAN": 1.39, "PBEsol": 1.5, "RPBE": 1.26}}, "segregation_energy_eV_negative_if_bound": {"r²SCAN": -0.49, "PBEsol": -0.49, "RPBE": -0.57}, "easiest_top_over_the_lowest_state_in_the_perfect_crystal_eV": {"r²SCAN": 0.89, "PBEsol": 1.01, "RPBE": 0.69}, "easiest_direction_less_the_perfect_crystal_eV": {"r²SCAN": -0.08, "PBEsol": -0.07, "RPBE": 0.0}, "agreement": "In r²SCAN and PBEsol the activation energy is lower along the interface. In RPBE the difference is within 0.05 eV of zero. They span 0.08 eV, or 100% of the largest.", "with_the_segregation_energy_counted": {"about": "That difference plus the segregation energy is the change in the activation energy of the flux of Bi, while it's dilute and in equilibrium with the perfect crystal. A strongly bound one soon fills its sites, and then gains less.", "easiest_direction_less_the_perfect_crystal_eV": {"r²SCAN": -0.57, "PBEsol": -0.56, "RPBE": -0.57}, "agreement": "The methods agree on the sign. In r²SCAN, PBEsol and RPBE that flux has a lower activation energy along the interface. They span 0.01 eV, or 2% of the largest."}, "log10_rates": {"about": "The common logarithm of (kT/h) exp(−E/kT), per second, with that activation energy as E. The prefactor is assumed, and entropies and correlation are left out, so it may be off by a few powers of ten.", "at_100_C": {"easiest direction": {"r²SCAN": -5.9, "PBEsol": -7.4, "RPBE": -4.1, "spread": 3.3}, "perfect crystal": {"r²SCAN": -6.8, "PBEsol": -8.2, "RPBE": -4.1, "spread": 4.1}}, "at_400_C": {"easiest direction": {"r²SCAN": 2.7, "PBEsol": 1.9, "RPBE": 3.7, "spread": 1.8}, "perfect crystal": {"r²SCAN": 2.2, "PBEsol": 1.5, "RPBE": 3.7, "spread": 2.2}}}}, "structures": {"of": "Bi in place of Cu, with one Cu vacancy, at the interface, relaxed in r²SCAN", "cell_A": [[-3.7923, 15.3264, 0.0], [-11.3769, -10.9474, 0.0], [0.0, 0.0, 23.3596]], "interface_at_z_A": 11.68, "symbols": "Ru Ru Ru Ru Ru Ru Ru Ru Ru Ru Ru Ru Ru Ru Ru Ru Ru Ru Ru Ru Ru Ru Ru Ru Ru Ru Ru Ru Ru Ru Ru Ru Ru Ru Ru Ru Cu Cu Cu Cu Cu Cu Cu Cu Cu Cu Cu Cu Cu Cu Cu Cu Cu Cu Cu Cu Cu Cu Cu Cu Cu Cu Cu Cu Cu Cu Cu Cu Cu Cu Cu Cu Cu Cu Cu Ru Ru Ru Ru Ru Ru Ru Ru Ru Ru Ru Ru Ru Ru Ru Ru Ru Ru Ru Ru Ru Ru Ru Ru Ru Ru Ru Ru Ru Ru Ru Ru Ru Ru Ru Ru Ru Ru Ru Ru Ru Ru Ru Ru Ru Ru Ru Ru Ru Ru Ru Ru Ru Ru Ru Ru Ru Ru Ru Ru Ru Ru Ru Ru Ru Ru Ru Ru Ru Ru Ru Ru Ru Ru Ru Ru Ru Ru Ru Ru Ru Ru Ru Ru Ru Ru Ru Ru Ru Ru Ru Ru Ru Ru Ru Ru Ru Ru Ru Ru Ru Ru Ru Ru Ru Ru Ru Ru Cu Cu Cu Cu Cu Cu Cu Cu Cu Cu Cu Cu Cu Cu Cu Cu Cu Cu Cu Cu Cu Cu Cu Cu Cu Cu Cu Cu Cu Cu Cu Cu Cu Cu Cu Cu Cu Cu Cu Cu Cu Cu Cu Cu Cu Cu Cu Cu Cu Cu Cu Cu Cu Cu Cu Cu Cu Cu Cu Cu Cu Cu Cu Cu Cu Cu Cu Cu Cu Cu Cu Cu Cu Cu Cu Cu Cu Cu Cu Cu Cu Cu Cu Cu Cu Cu Cu Cu Cu Cu Cu Cu Cu Cu Cu Cu Cu Cu Cu Cu Cu Cu Cu Cu Cu Cu Cu Cu Cu Cu Cu Cu Cu Cu Cu Cu Cu Cu Cu Cu Cu Cu Cu Cu Cu Cu Cu Cu Cu Cu Cu Cu Cu Cu Cu Cu Cu Cu Cu Cu Cu Cu Cu Cu Cu Cu Cu Cu Cu Cu Cu Cu Cu Cu Cu Cu Cu Cu Cu Cu Cu Cu Cu Cu Cu Cu Cu Cu Cu Cu Cu Cu Cu Cu Cu Cu Cu Cu Cu Cu Cu Cu Cu Cu Cu Cu Cu Cu Cu Cu Cu Cu Cu Cu Cu Cu Cu Cu Cu Cu Cu Cu Cu Cu Cu Cu Cu Cu Cu Cu Cu Cu Cu Cu Cu Cu Cu Cu Cu Cu Cu Cu Cu Cu Cu Cu Cu Cu Cu Cu Cu Cu Bi", "lowest_form_A": [[-15.15, 4.38, 19.22], [-3.14, 3.22, 19.2], [-2.56, 0.69, 19.21], [-8.22, 4.76, 19.21], [-5.67, 4.04, 19.2], [-5.11, 1.44, 19.2], [-10.78, 5.44, 19.21], [-7.6, 2.21, 19.21], [-6.98, -0.37, 19.22], [-12.61, 3.62, 19.21], [-10.09, 2.89, 19.21], [-9.49, 0.32, 19.22], [-6.3, 6.56, 19.22], [5.71, 5.42, 19.2], [6.29, 2.88, 19.21], [0.62, 6.95, 19.21], [3.18, 6.23, 19.2], [3.74, 3.63, 19.2], [-1.93, 7.63, 19.21], [1.25, 4.4, 19.21], [1.86, 1.82, 19.22], [-3.76, 5.81, 19.21], [-1.25, 5.08, 19.21], [-0.64, 2.51, 19.22], [-12.62, 13.13, 19.22], [-0.62, 11.98, 19.2], [-0.04, 9.44, 19.21], [-5.7, 13.52, 19.21], [-3.14, 12.8, 19.2], [-2.58, 10.2, 19.2], [-8.25, 14.2, 19.21], [-5.07, 10.97, 19.21], [-4.46, 8.39, 19.22], [-10.09, 12.38, 19.21], [-7.57, 11.64, 19.21], [-6.96, 9.08, 19.22], [-2.05, 1.56, 21.5], [-12.31, 1.55, 21.6], [-13.63, 3.63, 21.5], [-8.44, -0.75, 21.44], [-9.72, 1.51, 21.48], [-11.02, 3.68, 21.46], [-5.84, -0.76, 21.48], [-7.1, 1.33, 21.5], [-8.45, 3.56, 21.46], [-3.31, -0.72, 21.46], [-4.51, 1.46, 21.6], [-5.96, 3.51, 21.6], [-7.22, 5.77, 21.48], [6.8, 3.75, 21.5], [-3.46, 3.74, 21.6], [-4.78, 5.82, 21.5], [0.41, 1.44, 21.44], [-0.87, 3.7, 21.48], [-2.17, 5.87, 21.46], [3.01, 1.43, 21.48], [1.75, 3.52, 21.5], [0.4, 5.75, 21.46], [5.54, 1.46, 21.46], [4.34, 3.64, 21.6], [2.89, 5.7, 21.6], [1.63, 7.96, 21.48], [0.48, 10.32, 21.5], [-9.78, 10.31, 21.6], [-11.1, 12.38, 21.5], [-5.91, 8.01, 21.44], [-7.19, 10.26, 21.48], [-8.49, 12.44, 21.46], [-3.31, 8.0, 21.48], [-4.57, 10.09, 21.5], [-5.92, 12.32, 21.46], [-0.78, 8.03, 21.46], [-1.98, 10.21, 21.6], [-3.43, 12.26, 21.6], [-4.69, 14.53, 21.48], [-1.04, 1.06, 12.81], [-4.24, 4.38, 12.84], [-3.56, 1.82, 12.83], [-9.23, 5.81, 12.84], [-6.72, 5.07, 12.83], [-6.11, 2.5, 12.83], [-5.45, 0.0, 12.83], [-8.6, 3.24, 12.84], [-8.02, 0.68, 12.82], [-7.37, -1.82, 12.83], [-11.23, 4.02, 12.86], [-10.58, 1.45, 12.85], [-6.32, 6.55, 14.95], [-3.17, 3.26, 14.96], [-2.53, 0.71, 14.94], [-8.21, 4.72, 14.94], [-5.68, 3.99, 14.96], [-5.05, 1.44, 14.97], [-10.75, 5.46, 14.93], [-7.58, 2.16, 14.95], [-6.95, -0.38, 14.95], [-12.66, 3.62, 14.96], [-10.12, 2.9, 14.93], [-9.49, 0.35, 14.94], [-1.06, 1.07, 17.1], [-4.21, 4.36, 17.12], [-3.59, 1.8, 17.12], [-9.28, 5.81, 17.08], [-6.75, 5.09, 17.1], [-6.12, 2.54, 17.12], [-5.48, -0.02, 17.1], [-8.65, 3.27, 17.08], [-8.02, 0.72, 17.11], [-13.7, 4.73, 17.1], [-11.16, 4.0, 17.08], [-10.54, 1.44, 17.1], [7.81, 3.24, 12.82], [4.6, 6.56, 12.84], [5.29, 4.0, 12.82], [-0.37, 8.02, 12.83], [2.12, 7.26, 12.83], [2.73, 4.7, 12.83], [3.39, 2.2, 12.82], [0.19, 5.42, 12.84], [0.81, 2.88, 12.81], [1.46, 0.37, 12.81], [-2.33, 6.23, 12.84], [-1.73, 3.64, 12.82], [2.52, 8.74, 14.94], [5.68, 5.45, 14.96], [6.31, 2.9, 14.94], [0.63, 6.91, 14.92], [3.16, 6.18, 14.96], [3.79, 3.64, 14.96], [-1.89, 7.66, 14.92], [1.26, 4.36, 14.94], [1.89, 1.81, 14.94], [-3.8, 5.82, 14.94], [-1.27, 5.09, 14.92], [-0.64, 2.53, 14.94], [7.79, 3.26, 17.1], [4.64, 6.55, 17.12], [5.26, 3.99, 17.11], [-0.43, 8.0, 17.08], [2.1, 7.28, 17.1], [2.73, 4.73, 17.12], [3.36, 2.17, 17.1], [0.2, 5.46, 17.08], [0.83, 2.91, 17.1], [-4.84, 6.92, 17.1], [-2.31, 6.19, 17.08], [-1.69, 3.63, 17.1], [1.49, 9.83, 12.8], [-1.72, 13.13, 12.83], [-1.04, 10.58, 12.83], [-6.7, 14.58, 12.84], [-4.22, 13.81, 12.82], [-3.59, 11.26, 12.83], [-2.93, 8.76, 12.82], [-6.14, 11.98, 12.83], [-5.5, 9.45, 12.81], [-4.84, 6.94, 12.82], [-8.66, 12.79, 12.84], [-8.04, 10.2, 12.82], [-3.8, 15.3, 14.94], [-0.64, 12.03, 14.96], [-0.0, 9.48, 14.94], [-5.69, 13.47, 14.92], [-3.16, 12.75, 14.96], [-2.53, 10.21, 14.96], [-8.22, 14.22, 14.92], [-5.06, 10.92, 14.94], [-4.42, 8.38, 14.94], [-10.12, 12.38, 14.94], [-7.6, 11.65, 14.92], [-6.96, 9.1, 14.94], [1.47, 9.83, 17.1], [-1.68, 13.12, 17.12], [-1.06, 10.56, 17.12], [-6.75, 14.57, 17.08], [-4.22, 13.85, 17.1], [-3.6, 11.3, 17.12], [-2.96, 8.74, 17.1], [-6.12, 12.03, 17.08], [-5.49, 9.47, 17.1], [-11.17, 13.48, 17.1], [-8.64, 12.75, 17.08], [-8.01, 10.2, 17.1], [-0.84, 0.7, 0.18], [-10.98, 0.73, 0.22], [-12.25, 2.95, 0.23], [-7.18, -1.46, 0.18], [-8.46, 0.7, 0.18], [-9.73, 2.91, 0.19], [-10.95, 5.11, 0.19], [-5.9, 0.71, 0.23], [-7.21, 2.86, 0.23], [-8.43, 5.06, 0.19], [-3.34, 0.7, 0.24], [-4.65, 2.9, 0.28], [-5.93, 5.08, 0.22], [-14.76, 4.36, 2.26], [-9.72, -0.04, 2.26], [-10.99, 2.17, 2.27], [-12.24, 4.38, 2.26], [-7.2, -0.01, 2.27], [-8.47, 2.16, 2.26], [-9.72, 4.36, 2.25], [-4.66, -0.02, 2.28], [-5.94, 2.17, 2.3], [-7.18, 4.35, 2.27], [-2.12, -0.04, 2.27], [-3.4, 2.16, 2.3], [-4.66, 4.37, 2.3], [-10.99, 3.63, 4.3], [-5.94, -0.74, 4.34], [-7.22, 1.44, 4.35], [-8.46, 3.62, 4.31], [-3.41, -0.76, 4.33], [-4.68, 1.43, 4.36], [-5.94, 3.63, 4.36], [-7.17, 5.82, 4.31], [-2.14, 1.42, 4.34], [-12.25, 1.44, 4.34], [-13.51, 3.64, 4.34], [-8.47, -0.76, 4.34], [-9.73, 1.42, 4.33], [-9.74, 2.89, 6.36], [-11.04, 5.11, 6.3], [-5.97, 0.71, 6.42], [-7.22, 2.91, 6.42], [-8.42, 5.12, 6.31], [-3.43, 0.69, 6.4], [-4.69, 2.89, 6.43], [-5.92, 5.1, 6.42], [-0.88, 0.69, 6.41], [-11.0, 0.68, 6.4], [-12.24, 2.9, 6.4], [-7.22, -1.48, 6.42], [-8.49, 0.69, 6.41], [-8.49, 2.15, 8.47], [-9.72, 4.5, 8.2], [-4.74, -0.02, 8.45], [-5.98, 2.18, 8.5], [-7.23, 4.38, 8.48], [-2.16, -0.03, 8.45], [-3.46, 2.12, 8.48], [-4.7, 4.33, 8.5], [-14.75, 4.36, 8.5], [-9.76, -0.12, 8.45], [-11.0, 2.1, 8.43], [-12.25, 4.35, 8.43], [-7.25, -0.03, 8.52], [-7.36, 5.91, 10.55], [-12.19, 1.35, 10.58], [-9.63, 1.06, 10.55], [-13.44, 3.57, 10.56], [-5.98, -0.89, 10.55], [-3.53, -0.74, 10.44], [-7.2, 1.46, 10.57], [-4.78, 1.42, 10.59], [-2.22, 1.44, 10.56], [-6.05, 3.68, 10.58], [-8.41, -0.91, 10.59], [8.01, 2.89, 0.17], [-2.13, 2.92, 0.22], [-3.41, 5.14, 0.24], [1.67, 0.73, 0.17], [0.38, 2.89, 0.17], [-0.89, 5.1, 0.19], [-2.1, 7.3, 0.19], [2.95, 2.9, 0.22], [1.63, 5.05, 0.23], [0.41, 7.25, 0.19], [5.52, 2.89, 0.23], [4.2, 5.09, 0.28], [2.92, 7.26, 0.22], [-5.91, 6.56, 2.26], [-0.88, 2.16, 2.26], [-2.15, 4.36, 2.27], [-3.4, 6.57, 2.27], [1.64, 2.18, 2.25], [0.36, 4.35, 2.26], [-0.87, 6.55, 2.26], [4.2, 2.17, 2.26], [2.91, 4.35, 2.29], [1.66, 6.53, 2.27], [6.74, 2.16, 2.26], [5.46, 4.35, 2.29], [4.19, 6.56, 2.3], [-2.15, 5.82, 4.33], [2.9, 1.45, 4.3], [1.62, 3.63, 4.32], [0.37, 5.81, 4.32], [5.45, 1.44, 4.29], [4.17, 3.62, 4.34], [2.91, 5.81, 4.34], [1.66, 7.99, 4.33], [6.71, 3.62, 4.33], [-3.41, 3.62, 4.35], [-4.66, 5.83, 4.35], [0.38, 1.43, 4.32], [-0.9, 3.61, 4.32], [-0.91, 5.06, 6.37], [-2.17, 7.28, 6.38], [2.87, 2.92, 6.37], [1.62, 5.08, 6.38], [0.37, 7.26, 6.37], [5.43, 2.89, 6.38], [4.17, 5.08, 6.41], [2.92, 7.26, 6.4], [7.99, 2.91, 6.39], [-2.16, 2.86, 6.4], [-3.42, 5.07, 6.41], [1.64, 0.72, 6.4], [0.35, 2.88, 6.39], [0.36, 4.35, 8.43], [-0.94, 6.51, 8.39], [4.09, 2.22, 8.4], [2.87, 4.39, 8.46], [1.63, 6.55, 8.43], [6.71, 2.23, 8.42], [5.41, 4.35, 8.49], [4.18, 6.52, 8.48], [-5.95, 6.55, 8.51], [-0.9, 2.12, 8.49], [-2.17, 4.28, 8.44], [-3.45, 6.51, 8.46], [1.61, 2.18, 8.48], [1.51, 8.05, 10.53], [-3.42, 3.54, 10.58], [-0.78, 3.6, 10.51], [-4.76, 5.72, 10.57], [2.86, 1.38, 10.51], [-2.17, 5.64, 10.44], [5.32, 1.84, 10.43], [1.65, 3.7, 10.55], [4.04, 3.78, 10.58], [0.35, 5.89, 10.41], [6.72, 3.78, 10.56], [2.85, 5.93, 10.57], [0.4, 1.43, 10.59], [1.69, 9.45, 0.18], [-8.45, 9.49, 0.22], [-9.72, 11.71, 0.24], [-4.64, 7.3, 0.18], [-5.94, 9.46, 0.18], [-7.21, 11.67, 0.19], [-8.42, 13.87, 0.2], [-3.36, 9.47, 0.22], [-4.68, 11.62, 0.23], [-5.91, 13.82, 0.19], [-0.81, 9.46, 0.24], [-2.12, 11.66, 0.28], [-3.4, 13.83, 0.22], [-12.24, 13.12, 2.26], [-7.19, 8.73, 2.26], [-8.46, 10.93, 2.28], [-9.72, 13.14, 2.27], [-4.66, 8.75, 2.26], [-5.95, 10.92, 2.27], [-7.19, 13.12, 2.26], [-2.12, 8.74, 2.28], [-3.4, 10.93, 2.29], [-4.66, 13.1, 2.27], [0.41, 8.72, 2.27], [-0.86, 10.92, 2.3], [-2.13, 13.13, 2.29], [-8.47, 12.38, 4.33], [-3.41, 8.02, 4.33], [-4.68, 10.2, 4.34], [-5.94, 12.38, 4.32], [-0.88, 8.0, 4.33], [-2.14, 10.2, 4.35], [-3.4, 12.39, 4.34], [-4.66, 14.57, 4.33], [0.39, 10.18, 4.34], [-9.73, 10.19, 4.35], [-10.99, 12.39, 4.34], [-5.92, 8.02, 4.33], [-7.21, 10.19, 4.33], [-7.21, 11.65, 6.38], [-8.49, 13.84, 6.38], [-3.43, 9.48, 6.41], [-4.67, 11.67, 6.39], [-5.93, 13.84, 6.38], [-0.9, 9.45, 6.4], [-2.14, 11.66, 6.41], [-3.39, 13.85, 6.4], [1.64, 9.43, 6.4], [-8.47, 9.44, 6.4], [-9.73, 11.64, 6.4], [-4.68, 7.29, 6.42], [-5.94, 9.48, 6.4], [-5.92, 10.96, 8.44], [-7.21, 13.12, 8.39], [-2.22, 8.73, 8.45], [-3.42, 10.95, 8.48], [-4.63, 13.16, 8.44], [0.32, 8.69, 8.45], [-0.91, 10.89, 8.48], [-2.11, 13.11, 8.49], [-12.26, 13.07, 8.49], [-7.19, 8.75, 8.48], [-8.45, 10.89, 8.44], [-9.74, 13.09, 8.46], [-4.7, 8.75, 8.5], [-4.73, 14.7, 10.54], [-9.66, 10.2, 10.57], [-7.04, 10.25, 10.53], [-10.96, 12.29, 10.57], [-3.53, 7.86, 10.55], [-8.37, 12.3, 10.44], [-1.1, 7.91, 10.46], [-4.62, 10.27, 10.56], [-2.24, 10.14, 10.58], [-5.86, 12.54, 10.44], [0.24, 10.07, 10.56], [-3.36, 12.47, 10.58], [-5.95, 8.01, 10.6], [-10.02, 3.6, 10.54]], "top_of_the_easiest_route_A": [[-15.15, 4.38, 19.22], [-3.14, 3.22, 19.2], [-2.56, 0.69, 19.21], [-8.22, 4.76, 19.21], [-5.67, 4.04, 19.2], [-5.11, 1.44, 19.2], [-10.78, 5.44, 19.21], [-7.6, 2.21, 19.21], [-6.98, -0.37, 19.22], [-12.61, 3.62, 19.21], [-10.09, 2.89, 19.21], [-9.49, 0.32, 19.22], [-6.3, 6.56, 19.22], [5.71, 5.42, 19.2], [6.29, 2.88, 19.21], [0.62, 6.95, 19.21], [3.18, 6.23, 19.2], [3.74, 3.63, 19.2], [-1.93, 7.63, 19.21], [1.25, 4.4, 19.21], [1.86, 1.82, 19.22], [-3.76, 5.81, 19.21], [-1.25, 5.08, 19.21], [-0.64, 2.51, 19.22], [-12.62, 13.13, 19.22], [-0.62, 11.98, 19.2], [-0.04, 9.44, 19.21], [-5.7, 13.52, 19.21], [-3.14, 12.8, 19.2], [-2.58, 10.2, 19.2], [-8.25, 14.2, 19.21], [-5.07, 10.97, 19.21], [-4.46, 8.39, 19.22], [-10.09, 12.38, 19.21], [-7.57, 11.64, 19.21], [-6.96, 9.08, 19.22], [-2.05, 1.56, 21.5], [-12.31, 1.55, 21.6], [-13.63, 3.63, 21.5], [-8.44, -0.75, 21.44], [-9.72, 1.51, 21.48], [-11.02, 3.68, 21.46], [-5.84, -0.76, 21.48], [-7.1, 1.33, 21.5], [-8.45, 3.56, 21.46], [-3.31, -0.72, 21.46], [-4.51, 1.46, 21.6], [-5.96, 3.51, 21.6], [-7.22, 5.77, 21.48], [6.8, 3.75, 21.5], [-3.46, 3.74, 21.6], [-4.78, 5.82, 21.5], [0.41, 1.44, 21.44], [-0.87, 3.7, 21.48], [-2.17, 5.87, 21.46], [3.01, 1.43, 21.48], [1.75, 3.52, 21.5], [0.4, 5.75, 21.46], [5.54, 1.46, 21.46], [4.34, 3.64, 21.6], [2.89, 5.7, 21.6], [1.63, 7.96, 21.48], [0.48, 10.32, 21.5], [-9.78, 10.31, 21.6], [-11.1, 12.38, 21.5], [-5.91, 8.01, 21.44], [-7.19, 10.26, 21.48], [-8.49, 12.44, 21.46], [-3.31, 8.0, 21.48], [-4.57, 10.09, 21.5], [-5.92, 12.32, 21.46], [-0.78, 8.03, 21.46], [-1.98, 10.21, 21.6], [-3.43, 12.26, 21.6], [-4.69, 14.53, 21.48], [-1.04, 1.06, 12.81], [-4.24, 4.38, 12.83], [-3.57, 1.81, 12.82], [-9.21, 5.82, 12.83], [-6.73, 5.06, 12.82], [-6.12, 2.5, 12.83], [-5.44, -0.0, 12.81], [-8.65, 3.22, 12.84], [-8.03, 0.68, 12.81], [-7.36, -1.82, 12.81], [-11.17, 4.04, 12.84], [-10.55, 1.44, 12.87], [-6.32, 6.54, 14.94], [-3.17, 3.26, 14.95], [-2.53, 0.71, 14.94], [-8.21, 4.72, 14.92], [-5.68, 3.98, 14.96], [-5.06, 1.44, 14.96], [-10.74, 5.47, 14.93], [-7.58, 2.16, 14.94], [-6.94, -0.38, 14.94], [-12.64, 3.65, 14.97], [-10.12, 2.9, 14.93], [-9.48, 0.34, 14.94], [-1.06, 1.07, 17.1], [-4.21, 4.36, 17.11], [-3.59, 1.8, 17.11], [-9.27, 5.82, 17.08], [-6.74, 5.09, 17.1], [-6.12, 2.54, 17.12], [-5.48, -0.02, 17.1], [-8.64, 3.27, 17.08], [-8.01, 0.71, 17.1], [-13.69, 4.73, 17.1], [-11.15, 4.0, 17.09], [-10.53, 1.44, 17.11], [7.82, 3.25, 12.81], [4.62, 6.57, 12.82], [5.29, 4.01, 12.82], [-0.36, 8.01, 12.83], [2.13, 7.25, 12.82], [2.74, 4.69, 12.83], [3.4, 2.19, 12.82], [0.2, 5.41, 12.84], [0.82, 2.88, 12.81], [1.49, 0.37, 12.82], [-2.33, 6.22, 12.84], [-1.72, 3.64, 12.82], [2.54, 8.73, 14.94], [5.69, 5.45, 14.95], [6.32, 2.91, 14.94], [0.64, 6.9, 14.92], [3.17, 6.18, 14.95], [3.8, 3.64, 14.96], [-1.89, 7.65, 14.94], [1.27, 4.36, 14.94], [1.9, 1.82, 14.94], [-3.79, 5.82, 14.94], [-1.27, 5.08, 14.92], [-0.64, 2.53, 14.94], [7.79, 3.26, 17.1], [4.64, 6.55, 17.11], [5.26, 3.99, 17.11], [-0.42, 8.0, 17.08], [2.1, 7.28, 17.1], [2.73, 4.73, 17.11], [3.37, 2.17, 17.1], [0.2, 5.46, 17.08], [0.84, 2.91, 17.1], [-4.84, 6.91, 17.1], [-2.31, 6.18, 17.08], [-1.69, 3.63, 17.1], [1.49, 9.82, 12.82], [-1.7, 13.17, 12.94], [-1.05, 10.54, 12.86], [-6.68, 14.57, 12.82], [-4.19, 13.8, 12.81], [-3.56, 11.27, 12.88], [-2.92, 8.74, 12.86], [-6.08, 11.97, 12.82], [-5.46, 9.48, 12.76], [-4.85, 6.94, 12.82], [-8.62, 12.78, 12.83], [-8.03, 10.2, 12.81], [-3.79, 15.3, 14.93], [-0.64, 12.01, 14.99], [0.01, 9.46, 14.96], [-5.68, 13.48, 14.92], [-3.16, 12.75, 14.99], [-2.52, 10.19, 15.0], [-8.21, 14.22, 14.92], [-5.04, 10.92, 14.95], [-4.42, 8.38, 14.95], [-10.11, 12.39, 14.92], [-7.58, 11.65, 14.9], [-6.94, 9.11, 14.9], [1.47, 9.83, 17.1], [-1.68, 13.12, 17.12], [-1.06, 10.55, 17.13], [-6.75, 14.57, 17.07], [-4.22, 13.85, 17.1], [-3.59, 11.3, 17.13], [-2.96, 8.73, 17.11], [-6.12, 12.03, 17.07], [-5.49, 9.47, 17.1], [-11.16, 13.48, 17.1], [-8.63, 12.75, 17.07], [-8.0, 10.2, 17.09], [-0.86, 0.7, 0.17], [-10.99, 0.73, 0.21], [-12.27, 2.96, 0.22], [-7.19, -1.45, 0.18], [-8.48, 0.71, 0.17], [-9.75, 2.92, 0.18], [-10.96, 5.12, 0.19], [-5.91, 0.71, 0.22], [-7.22, 2.87, 0.23], [-8.45, 5.07, 0.19], [-3.35, 0.7, 0.23], [-4.66, 2.91, 0.28], [-5.94, 5.08, 0.22], [-14.8, 4.36, 2.25], [-9.74, -0.02, 2.25], [-11.02, 2.18, 2.25], [-12.27, 4.39, 2.26], [-7.22, -0.0, 2.25], [-8.5, 2.17, 2.26], [-9.74, 4.37, 2.25], [-4.68, -0.01, 2.27], [-5.96, 2.18, 2.29], [-7.21, 4.36, 2.27], [-2.15, -0.03, 2.26], [-3.42, 2.17, 2.29], [-4.69, 4.38, 2.3], [-11.04, 3.64, 4.3], [-5.99, -0.73, 4.32], [-7.26, 1.46, 4.33], [-8.5, 3.65, 4.31], [-3.45, -0.74, 4.32], [-4.72, 1.45, 4.34], [-5.97, 3.65, 4.34], [-7.22, 5.83, 4.34], [-2.19, 1.43, 4.33], [-12.29, 1.44, 4.3], [-13.56, 3.64, 4.32], [-8.51, -0.74, 4.32], [-9.78, 1.44, 4.3], [-9.78, 2.92, 6.34], [-11.07, 5.1, 6.37], [-6.04, 0.74, 6.39], [-7.26, 2.94, 6.38], [-8.51, 5.12, 6.37], [-3.5, 0.71, 6.4], [-4.74, 2.91, 6.41], [-5.97, 5.12, 6.41], [-0.96, 0.71, 6.4], [-11.06, 0.7, 6.35], [-12.32, 2.91, 6.34], [-7.28, -1.45, 6.4], [-8.55, 0.73, 6.39], [-8.54, 2.22, 8.43], [-9.8, 4.4, 8.37], [-4.86, 0.03, 8.43], [-6.04, 2.22, 8.46], [-7.24, 4.43, 8.44], [-2.29, -0.01, 8.47], [-3.52, 2.15, 8.48], [-4.72, 4.36, 8.48], [-14.91, 4.37, 8.48], [-9.83, -0.04, 8.48], [-11.03, 2.17, 8.34], [-12.37, 4.34, 8.44], [-7.34, 0.02, 8.48], [-7.36, 5.94, 10.55], [-9.65, 1.48, 10.52], [-13.84, 3.55, 10.56], [-6.19, -0.82, 10.53], [-10.96, 3.6, 10.39], [-3.79, -0.59, 10.49], [-7.25, 1.53, 10.54], [-4.85, 1.53, 10.58], [-8.52, 3.79, 10.43], [-2.27, 1.48, 10.56], [-6.04, 3.72, 10.57], [-8.6, -0.75, 10.58], [8.0, 2.89, 0.18], [-2.14, 2.92, 0.22], [-3.42, 5.14, 0.23], [1.66, 0.74, 0.17], [0.37, 2.89, 0.17], [-0.9, 5.1, 0.19], [-2.11, 7.3, 0.19], [2.94, 2.9, 0.22], [1.62, 5.05, 0.23], [0.4, 7.25, 0.19], [5.5, 2.89, 0.24], [4.19, 5.09, 0.28], [2.91, 7.27, 0.22], [-5.94, 6.56, 2.27], [-0.9, 2.16, 2.26], [-2.17, 4.36, 2.27], [-3.42, 6.58, 2.27], [1.62, 2.18, 2.26], [0.35, 4.35, 2.26], [-0.89, 6.54, 2.25], [4.17, 2.18, 2.28], [2.89, 4.36, 2.3], [1.64, 6.54, 2.27], [6.71, 2.16, 2.28], [5.43, 4.36, 2.3], [4.17, 6.56, 2.3], [-2.18, 5.82, 4.32], [2.86, 1.45, 4.32], [1.6, 3.63, 4.33], [0.35, 5.81, 4.31], [5.4, 1.45, 4.33], [4.14, 3.63, 4.35], [2.88, 5.82, 4.35], [1.63, 8.01, 4.33], [6.67, 3.62, 4.35], [-3.45, 3.63, 4.34], [-4.7, 5.84, 4.35], [0.34, 1.44, 4.32], [-0.93, 3.62, 4.32], [-0.93, 5.06, 6.36], [-2.2, 7.26, 6.37], [2.83, 2.91, 6.4], [1.6, 5.08, 6.38], [0.34, 7.26, 6.36], [5.37, 2.9, 6.41], [4.13, 5.09, 6.42], [2.88, 7.29, 6.41], [7.92, 2.91, 6.43], [-2.22, 2.88, 6.39], [-3.46, 5.09, 6.4], [1.57, 0.72, 6.4], [0.31, 2.88, 6.4], [0.34, 4.35, 8.42], [-0.96, 6.51, 8.38], [4.04, 2.18, 8.45], [2.85, 4.37, 8.47], [1.62, 6.55, 8.43], [6.62, 2.2, 8.47], [5.37, 4.34, 8.49], [4.14, 6.54, 8.49], [-5.98, 6.59, 8.51], [-0.97, 2.14, 8.48], [-2.2, 4.3, 8.42], [-3.48, 6.52, 8.46], [1.55, 2.17, 8.49], [1.47, 8.03, 10.53], [-3.43, 3.57, 10.56], [-0.8, 3.61, 10.51], [-4.77, 5.72, 10.57], [2.76, 1.28, 10.55], [-2.18, 5.64, 10.44], [5.23, 1.48, 10.46], [1.65, 3.66, 10.54], [4.06, 3.62, 10.58], [0.33, 5.88, 10.41], [6.64, 3.69, 10.57], [2.84, 5.86, 10.56], [0.3, 1.42, 10.59], [1.68, 9.46, 0.18], [-8.46, 9.49, 0.23], [-9.74, 11.71, 0.24], [-4.66, 7.31, 0.18], [-5.95, 9.46, 0.18], [-7.22, 11.67, 0.19], [-8.44, 13.87, 0.19], [-3.38, 9.47, 0.22], [-4.7, 11.62, 0.23], [-5.92, 13.82, 0.19], [-0.82, 9.46, 0.23], [-2.14, 11.66, 0.27], [-3.42, 13.83, 0.21], [-12.26, 13.12, 2.26], [-7.22, 8.73, 2.27], [-8.49, 10.93, 2.28], [-9.74, 13.14, 2.27], [-4.69, 8.75, 2.27], [-5.97, 10.92, 2.28], [-7.22, 13.12, 2.26], [-2.15, 8.74, 2.27], [-3.44, 10.93, 2.28], [-4.69, 13.11, 2.27], [0.39, 8.72, 2.26], [-0.89, 10.92, 2.28], [-2.16, 13.13, 2.27], [-8.5, 12.39, 4.33], [-3.44, 8.02, 4.33], [-4.72, 10.21, 4.35], [-5.98, 12.39, 4.33], [-0.91, 8.0, 4.31], [-2.18, 10.2, 4.32], [-3.45, 12.4, 4.32], [-4.72, 14.58, 4.32], [0.35, 10.19, 4.31], [-9.76, 10.2, 4.36], [-11.02, 12.4, 4.34], [-5.97, 8.02, 4.36], [-7.24, 10.19, 4.35], [-7.26, 11.66, 6.39], [-8.56, 13.87, 6.36], [-3.47, 9.47, 6.4], [-4.73, 11.69, 6.4], [-6.01, 13.86, 6.39], [-0.94, 9.42, 6.34], [-2.2, 11.66, 6.34], [-3.5, 13.87, 6.36], [1.58, 9.46, 6.4], [-8.51, 9.45, 6.42], [-9.77, 11.66, 6.41], [-4.72, 7.31, 6.43], [-5.98, 9.49, 6.45], [-5.96, 11.02, 8.49], [-7.37, 13.17, 8.38], [-2.26, 8.7, 8.44], [-3.47, 10.93, 8.42], [-4.77, 13.16, 8.51], [0.28, 8.68, 8.43], [-0.97, 10.82, 8.33], [-2.29, 13.15, 8.32], [-12.35, 13.12, 8.49], [-7.24, 8.76, 8.53], [-8.5, 10.89, 8.45], [-9.87, 13.14, 8.43], [-4.74, 8.79, 8.57], [-4.94, 14.67, 10.57], [-9.74, 10.13, 10.57], [-6.96, 10.3, 10.56], [-11.16, 12.32, 10.56], [-3.57, 7.79, 10.59], [-8.71, 12.3, 10.41], [-1.14, 7.9, 10.47], [-4.31, 11.74, 10.56], [-2.55, 9.98, 10.6], [-6.38, 12.73, 10.48], [0.23, 10.04, 10.55], [-6.0, 8.01, 10.61], [-12.51, 1.3, 10.54]]}, "run_times": ["search for forms and paths on the learned potential PET-MAD, 8 runs (107 to 417 atoms): 3 to 3,515 s each on 8 vCPUs (AMD EPYC, Intel Xeon).", "search for forms and paths on the learned potential PET-MAD, 2 runs (416 to 418 atoms): 3,494 to 7,825 s each on 60 vCPUs (Intel Xeon).", "force constants on the learned potential PET-MAD, from which DFT's optimiser starts, 14 runs (416 to 417 atoms): 74 to 293 s each on 32 vCPUs (AMD EPYC, Intel Xeon).", "r²SCAN relaxations of forms, paths and saddles in the DFT code, 16 runs (416 to 417 atoms): 22 to 207 s each on one H100.", "search for forms and paths on the learned potential PET-MAD, 5 runs (416 to 417 atoms): 2 to 269 s each on 32 vCPUs (AMD EPYC, Intel Xeon).", "r²SCAN single point, with a search for lower electronic states, in the DFT code, 12 runs (416 to 417 atoms): 283 to 314 s each on one H100.", "PBEsol stresses of the perfect crystal, for its lattice, in the DFT code (1 atoms): 4 s on 16 vCPUs (AMD EPYC).", "PBEsol single point, with a search for lower electronic states, in the DFT code, 6 runs (416 to 417 atoms): 61 to 83 s each on one H100.", "RPBE stresses of the perfect crystal, for its lattice, in the DFT code (1 atoms): 5 s on 16 vCPUs (AMD EPYC).", "RPBE single point, with a search for lower electronic states, in the DFT code, 6 runs (416 to 417 atoms): 83 to 99 s each on one H100.", "r²SCAN relaxations of forms, paths and saddles in the DFT code, 5 runs (107 to 108 atoms): 104 to 259 s each on 8 vCPUs (AMD EPYC).", "r²SCAN single point, with a search for lower electronic states, in the DFT code, 6 runs (107 to 108 atoms): 341 to 371 s each on 16 vCPUs (AMD EPYC).", "PBEsol single point, with a search for lower electronic states, in the DFT code, 4 runs (107 to 108 atoms): 309 to 515 s each on 8 vCPUs (AMD EPYC).", "RPBE single point, with a search for lower electronic states, in the DFT code, 4 runs (107 to 108 atoms): 333 to 407 s each on 8 vCPUs (AMD EPYC)."]}